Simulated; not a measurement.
{"formula": "Zr5GaBi3", "space_group": "P6_3/mcm", "property": "orbital make-up of the electronic states", "method": {"name": "r²SCAN, with Löwdin's projections of the states", "program": "our DFT code", "known_error": "In our tests on 61 crystals, our DFT code and VASP agreed within 0.05 eV on a centre and 1 point on a share nine times in ten, but another choice of orbitals often changes a share by 10 to 60% of itself, and typically moves a centre by 0.1 eV, or by 0.3 for an early metal's d and 0.7 for a metal's p."}, "notes": ["Our DFT code projects the states on free atoms' orbitals, made orthogonal by Löwdin's method, and our own script averages over energy, so counts and shares are approximate.", "A shell's centre is the mean energy of the middle 80% of its filled states, over all its element's atoms, and its marks are the means around their 10% and 90% points. Its count includes its share of the bonds, so a formally empty shell has one too.", "Energies are from the Fermi level, and states are counted down to −17 eV. A shell may have gaps between its marks, so its centre is a mean and needn't be a level. Weight in a distant band can pull a mark far out, and the centre too.", "Densities of states are of both spins, and are converged to about 5%, except beside narrow peaks and in dips. Those at the Fermi level are averaged over about 0.1 eV, so beside a steep edge they take in its tail.", "The rest of the states lies in shells that aren't named, such as most elements' outer s, or in no orbital, as between the atoms. Most metals' empty p shells aren't projected on, so their neighbours' counts and shares take in part of that weight.", "These states are calculated without spin–orbit coupling, which would split Bi 6p."], "values": {"filled_shells": {"Zr 4d": {"electrons_per_atom": 3.3, "centre_eV": -2.12, "lower_mark_eV": -5.8, "upper_mark_eV": -0.5}, "Ga 4s": {"electrons_per_atom": 1.1, "centre_eV": -6.89, "lower_mark_eV": -8.2, "upper_mark_eV": -4.2}, "Ga 4p": {"electrons_per_atom": 2.3, "centre_eV": -2.71, "lower_mark_eV": -6.8, "upper_mark_eV": -0.8}, "Bi 6s": {"electrons_per_atom": 1.6, "centre_eV": -11.98, "lower_mark_eV": -12.7, "upper_mark_eV": -9.7}, "Bi 6p": {"electrons_per_atom": 3.5, "centre_eV": -3.79, "lower_mark_eV": -5.4, "upper_mark_eV": -2.2}}, "states_at_the_fermi_level_per_eV_per_atom": 0.4, "mean_states_per_eV_per_atom_in_ranges_from_the_fermi_level": {"−1.5 to 0 eV": 0.62, "−0.3 to 0 eV": 0.38, "0 to 0.3 eV": 0.46, "0 to 1.5 eV": 0.72}, "shares_at_the_fermi_level_percent": {"Zr 4d": 82, "Bi 6p": 7, "Ga 4p": 3, "Bi 6s": 1, "the rest": 7}, "states_at_the_fermi_level_per_eV_per_atom_of_its_element": {"Zr 4d": 0.59, "Ga 4s": 0.015, "Ga 4p": 0.11, "Bi 6s": 0.014, "Bi 6p": 0.085}}, "structure": {"cell": {"a": 8.836, "c": 5.932}, "sites": [["Zr", "4d", "1/3", "2/3", 0], ["Zr", "6g", 0.2628, 0, 0.25], ["Ga", "2b", 0, 0, 0], ["Bi", "6g", 0.6102, 0, 0.25]], "relaxed_in": "r²SCAN", "starting_structure": "a guess, made by putting other elements into another crystal's structure, and relaxing or resizing it with learned potentials"}, "ground_state": {"method": "r²SCAN", "program": "our DFT code", "energy_above_hull_meV_per_atom": 0, "magnetic_order": "none"}, "notes_on_the_results": {"notes": ["Within 1.5 eV of the Fermi level the density of states, per eV and atom and averaged over about 0.1 eV, is highest (1.30) at the upper end of that range. Within 1.5 eV of the Fermi level it is lowest (0.37) at −0.25 eV.", "The remaining notes are on the crystal's structure and ground state.", "Spin–orbit coupling takes the ground state's density of states at the Fermi level from 0.40 to 0.32 per eV per atom."]}, "run_times": {"this_property": ["Our DFT code, r²SCAN single point with density of states (18 atoms, 150 k-points, 891-point k-mesh for the density of states): 36 s on 16 vCPUs (AMD EPYC)."]}}